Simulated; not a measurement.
{"material": "Fm-3m CaSe(100) on Pm-3m BaZrO₃(100)", "family": "junctions of semiconductors and insulators", "design": {"substrate": "BaZrO3", "film": "CaSe", "fit": 1}, "method": "One abrupt interface between two stoichiometric slabs in vacuum, at 0 K, with the film strained to the substrate. Indices are on the axes of each space group's standard setting. Each crystal was relaxed beforehand in r²SCAN+rVV10 in VASP. The learned potential PET-MAD ranked its faces and endings, and with D3 chose the arrangement, and but for magnetic metals and some other magnets set the film's thinning and inner displacements and each slab's far face, which DFT holds as they are. r²SCAN+rVV10 in our DFT code (PAW, 480 eV, dipole correction) relaxed up to 6 Å on each side of the interface, and the same atoms of each slab alone, for up to three pairs of endings. The values are those of the pair with the highest work of separation less the cost of its two cuts, which is the potential's less what the bare slabs gain in DFT. Band edges are those of the unstrained bulk crystals in HSE06, plus any spin–orbit shift from r²SCAN in VASP, lined up by the atoms' potentials in each slab's middle, and followed to the interface along any field there.", "check_against_measurements": {"summary": "The valence offsets were compared with published measurements on 103 pairs, whatever face was measured, and the conduction offsets on 40, many of them derived from measured gaps. They were 0.91 and 0.93 eV off (root mean square). Half of the valence offsets were within 0.38 eV, but 19 missed by over 1 eV, and the worst by 3.9 eV. Sorted afterwards, those with a face that is said to be made neutral by a partly filled plane, or with a warning of a field, did no better than predicting no change, and those with a gap of over 6 eV were about 1.2 eV off. The work and the dipole are unchecked. About a fifth of the library was added after this comparison: most of its magnets, ordered alloys and semimetals, every crystal of over 24 atoms, and those with Pr, Nd or a noble gas.", "properties": {"valence offset": {"bar": "missed, with a mean error in a change of 0.92 eV, against a bar of 0.35 and 1.76 for predicting no change", "least_change_taken_as_resolved": "0.95 eV"}, "conduction offset": {"bar": "missed, with a mean error in a change of 0.70 eV, against a bar of 0.35 and 1.42 for predicting no change", "least_change_taken_as_resolved": "0.95 eV"}}}, "known_limit": "Our DFT code often warns that a k-mesh, which is shifted off Γ, lacks the crystal's symmetry. For 107 bulk crystals with that warning, the HSE06 gaps were within 0.1 eV of VASP's. Its effect on the slabs is untested.", "warnings": ["Nothing tests how far the two crystals would react in time, or whether this interface could be grown. Other faces, endings or oxygen contents can give very different values."], "substrate": {"formula": "BaZrO3", "space_group": "Pm-3m", "lattice_lengths_A": [4.195, 4.195, 4.195], "face": "(100)", "cells_in_the_ending": 1, "outer_planes_before_relaxing": "ZrO₂, BaO at 2.1 Å", "on_the_relaxed_bare_face": "each element's outermost atom lies at a depth of 0.0 Å for O, 0.0 Å for Zr and 1.9 Å for Ba", "hse06_gap_eV": 4.68, "r2scan_rvv10_gap_without_spin_orbit_coupling_eV": 3.74, "spin_orbit_coupling_included": true, "bare_ionisation_energy_eV": 6.45, "bare_electron_affinity_eV": 1.77}, "film": {"formula": "CaSe", "space_group": "Fm-3m", "lattice_lengths_A": [5.92, 5.92, 5.92], "face": "(100)", "cells_in_the_ending": 1, "outer_planes_before_relaxing": "CaSe, CaSe at 3.0 Å", "on_the_relaxed_bare_face": "each element's outermost atom lies at a depth of 0.0 Å for Se and 0.1 Å for Ca", "note": "The lattice lengths are the unstrained crystal's, and the bare levels the strained film's.", "hse06_gap_eV": 2.85, "r2scan_rvv10_gap_without_spin_orbit_coupling_eV": 2.46, "spin_orbit_coupling_included": true, "bare_ionisation_energy_eV": 5.02, "bare_electron_affinity_eV": 2.18}, "fit": "1 cell of CaSe(100) on 1 of BaZrO₃(100), with [01-1] along [010], in 17.6 Å² and 39 atoms; the film is strained by +0.2% and +0.2% in the plane and +0.2% along its normal", "values": {"valence_offset_eV": 2.29, "conduction_offset_eV": 0.46, "work_of_separation_J_per_m2": 1.35, "shortest_distance_across_A": 2.71, "interface_dipole_eV": 0.87, "alignment": "staggered (type II), with the lower conduction edge in BaZrO₃ and the higher valence edge in CaSe"}, "standard_errors": {}, "definitions": {"valence_offset_eV": "The film's valence edge less the substrate's.", "conduction_offset_eV": "The film's conduction edge less the substrate's.", "work_of_separation_J_per_m2": "The energy to part the interface into two relaxed slabs, with the film still strained.", "shortest_distance_across_A": "The shortest distance between an atom of the substrate and one of the film.", "interface_dipole_eV": "How far joining raises the film's levels against the substrate's, from where a common vacuum level puts them."}, "search": ["the learned potential PET-MAD, with D3's dispersion, relaxed 32 placings of 2 pairs of endings, and has a work of separation of 1.38 J/m² for this one", "BaZrO₃ ends, before relaxing and in one cell of its face, in ZrO₂, BaO at 2.1 Å", "CaSe ends, before relaxing and in one cell of its face, in CaSe, CaSe at 3.0 Å"], "other_endings": ["in the same DFT with BaZrO₃ ending in BaO, ZrO₂ at 2.1 Å, which ranks 0.24 J/m² behind: valence offset +2.22 eV, conduction offset +0.39 eV, dipole +2.38 eV and work of separation 1.12 J/m², with a bare ionisation energy of 4.87 eV for BaZrO₃ and Ca–O nearest across (its joined cell's furthest atom, of Ba, moved 0.25 Å)"], "bonding": "shortest distance across 2.71 Å (Se–Zr, the film's atom first); contacts within 1.17 times their covalent radii and 0.7 Å of both atoms' shortest: Se–Zr 5.7 per nm² at 2.71 Å", "structure": {"cell_A": [[4.195, 0.0, 0.0], [0.0, 4.195, 0.0], [0.0, 0.0, 53.76]], "symbols": "Ba O Zr O O Ba O Zr O O Ba O Zr O O Ba O Zr O O Ba O Zr O O Ca Se Ca Se Ca Se Ca Se Ca Se Ca Se Ca Se", "substrate_atoms": 25, "positions_from_the_learned_potential_A": [[0.01, 0.0, 7.46], [2.09, 2.09, 7.31], [2.1, 2.1, 9.35], [4.19, 2.09, 9.38], [2.1, 4.19, 9.37], [0.0, 4.19, 11.52], [2.1, 2.1, 11.5], [2.1, 2.1, 13.59], [0.0, 2.1, 13.59], [2.1, 0.0, 13.59], [0.0, 0.0, 15.69], [2.1, 2.1, 15.69], [2.1, 2.1, 17.78], [0.0, 2.1, 17.78], [2.1, 0.0, 17.78], [0.0, 0.0, 19.88], [2.1, 2.1, 19.88], [2.09, 2.1, 21.96], [4.19, 2.1, 21.98], [2.1, 0.0, 21.98], [0.0, 0.01, 24.08], [2.1, 2.1, 24.07], [2.1, 2.1, 26.13], [4.19, 2.08, 26.15], [2.1, 4.19, 26.15], [4.19, 0.01, 46.34], [2.09, 2.11, 46.45], [2.1, 2.11, 43.49], [4.19, 0.01, 43.45], [4.19, 0.02, 40.51], [2.09, 2.11, 40.51], [2.09, 2.11, 37.55], [4.19, 0.02, 37.55], [4.19, 0.02, 34.58], [2.09, 2.11, 34.58], [2.09, 2.11, 31.68], [4.19, 0.01, 31.59], [4.19, 0.02, 28.29], [2.1, 2.11, 28.83]], "relaxed_positions_A": [[0.01, 0.0, 7.46], [2.09, 2.09, 7.31], [2.1, 2.1, 9.35], [4.19, 2.09, 9.38], [2.1, 4.19, 9.37], [0.0, 4.19, 11.52], [2.1, 2.1, 11.5], [2.1, 2.1, 13.59], [0.0, 2.1, 13.59], [2.1, 0.0, 13.59], [0.0, 0.0, 15.69], [2.1, 2.1, 15.69], [2.1, 2.1, 17.78], [0.0, 2.1, 17.78], [2.1, 0.0, 17.78], [0.0, 0.0, 19.88], [2.1, 2.1, 19.88], [2.1, 2.1, 21.97], [4.19, 2.1, 21.97], [2.1, 0.0, 21.97], [-0.0, 0.0, 24.1], [2.1, 2.1, 24.07], [2.1, 2.1, 26.14], [4.2, 2.09, 26.14], [2.1, 4.19, 26.14], [4.19, 0.01, 46.35], [2.1, 2.11, 46.47], [2.1, 2.11, 43.5], [4.19, 0.01, 43.46], [4.19, 0.01, 40.53], [2.1, 2.11, 40.53], [2.1, 2.11, 37.56], [4.19, 0.01, 37.56], [4.19, 0.01, 34.6], [2.1, 2.11, 34.6], [2.1, 2.11, 31.7], [4.19, 0.01, 31.58], [4.19, 0.01, 28.38], [2.1, 2.11, 28.85]], "largest_force_eV_per_A": 0.018}, "run_times": ["structure search with the learned potential PET-MAD and D3 (39 atoms): 101 s on 16 vCPUs (AMD EPYC).", "r²SCAN+rVV10 potentials and edges of a bulk crystal in our DFT code, 2 runs (2 to 5 atoms): 5 to 9 s each on 16 vCPUs (AMD EPYC).", "HSE06 band edges of a bulk crystal in our DFT code, 2 runs (2 to 5 atoms): 5 s each on 16 vCPUs (AMD EPYC).", "r²SCAN+rVV10 relaxation of a slab in our DFT code, 5 runs (14 to 39 atoms): 17 to 107 s each on 16 vCPUs (AMD EPYC, Intel Xeon).", "r²SCAN+rVV10 single point of a slab in our DFT code, 5 runs (14 to 39 atoms): 11 to 57 s each on 16 vCPUs (AMD EPYC, Intel Xeon)."]}